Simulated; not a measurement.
{"material": "amorphous Si₇₄La₂₆ oxynitride with 17% N", "family": "silicate, aluminate and oxynitride glasses", "design": {"Al": 0, "Mg": 0, "Sr": 0, "La": 26, "Y": 0, "Sc": 0, "Ta": 0, "Ti": 0, "nitrogen": 17}, "nominal_atomic_percent": {"Si": 27.17, "La": 9.55, "O": 52.52, "N": 10.76}, "method": "One small cell of this glass, which a learned potential quenched from the melt. r²SCAN in the DFT code relaxed the atoms without spin, in a cell whose volume the potential had set, and HSE06 was run on the result. A gap lies between a cell's highest filled and lowest empty levels at Γ, so tail and defect states count. The formation energy is from the elements' crystals and O₂ and N₂ molecules, with no correction. The quench is many orders of magnitude faster than any real melt's, and the glass has no hydrogen or pores, so a deposited film may be denser or lighter. This composition may crystallise, unmix or lose nitrogen when it is really melted.", "check_against_measurements": "None of these values has been checked against measurements.", "atoms_in_the_cell": {"La": 7, "N": 9, "O": 41, "Si": 22}, "shows_crystalline_order": false, "formation_energy_ev_per_atom": -2.759, "r2scan_gap_ev": 3.42, "hse06_gap_ev": 4.686, "relaxation": {"converged": true, "steps": 12, "energy_change_ev": -0.185, "largest_force_left_ev_per_angstrom": 0.037}, "structure_from_the_learned_potential": {"cubic_cell_side_angstrom": 10.396, "positions_angstrom": {"La": [[4.216, 6.234, 3.559], [1.436, 5.64, 0.94], [3.955, 2.12, 5.458], [9.709, 9.17, 0.315], [1.574, 9.309, 4.305], [7.309, 4.022, 4.693], [9.886, 2.167, 2.472]], "N": [[8.152, 5.862, 3.273], [1.205, 9.796, 9.181], [8.074, 0.03, 6.096], [7.954, 3.141, 9.375], [2.703, 9.99, 6.46], [7.839, 0.835, 0.657], [4.152, 6.187, 7.824], [5.909, 2.9, 1.056], [3.101, 10.274, 0.789]], "O": [[0.577, 0.793, 0.92], [0.192, 9.577, 6.676], [10.255, 2.874, 4.683], [4.808, 8.055, 5.884], [5.325, 0.757, 2.243], [1.408, 2.942, 7.027], [1.751, 5.348, 3.223], [9.066, 0.454, 8.642], [7.406, 0.381, 3.301], [9.444, 6.892, 0.971], [5.636, 5.64, 5.492], [5.271, 0.155, 6.363], [6.685, 1.014, 8.319], [4.151, 3.448, 7.231], [4.864, 3.6, 3.595], [8.813, 8.327, 7.988], [0.774, 5.114, 5.756], [6.411, 2.265, 5.889], [9.868, 4.441, 1.594], [6.638, 7.045, 7.564], [2.119, 1.944, 9.433], [3.169, 7.46, 10.208], [9.247, 3.633, 6.951], [2.692, 4.423, 9.118], [3.059, 0.563, 3.574], [2.426, 7.103, 4.909], [8.761, 5.689, 8.446], [5.516, 4.468, 9.318], [1.346, 8.225, 1.457], [8.535, 6.448, 5.916], [4.322, 8.809, 8.278], [3.938, 4.952, 1.552], [3.801, 8.112, 2.334], [0.224, 3.917, 9.162], [10.384, 7.169, 4.25], [1.932, 7.74, 7.833], [8.101, 8.451, 4.263], [7.688, 2.694, 2.821], [3.309, 2.402, 1.763], [7.407, 5.188, 0.693], [9.906, 10.364, 3.872]], "Si": [[0.234, 3.602, 6.042], [3.724, 0.836, 2.092], [4.204, 4.565, 8.375], [4.232, 9.354, 6.731], [1.576, 9.365, 7.618], [8.364, 10.066, 4.349], [3.369, 7.497, 8.576], [6.823, 1.482, 1.951], [1.79, 0.55, 10.232], [4.551, 3.492, 1.945], [9.092, 4.09, 8.534], [6.706, 0.904, 6.69], [7.853, 1.373, 9.446], [5.322, 6.691, 6.678], [1.639, 3.246, 8.64], [2.902, 8.571, 1.074], [8.679, 5.607, 1.659], [9.115, 9.833, 7.327], [1.219, 6.098, 4.545], [6.673, 3.93, 10.344], [8.224, 6.872, 7.471], [8.739, 6.983, 4.349]]}}, "structure_relaxed_by_dft": {"cubic_cell_side_angstrom": 10.396, "positions_angstrom": {"La": [[4.248, 6.258, 3.509], [1.343, 5.706, 0.992], [3.942, 2.121, 5.453], [9.655, 9.195, 0.335], [1.673, 9.259, 4.268], [7.213, 4.038, 4.641], [9.873, 2.131, 2.537]], "N": [[8.113, 5.858, 3.238], [1.207, 9.843, 9.202], [8.089, 0.028, 6.058], [7.94, 3.134, 9.351], [2.715, 10.013, 6.492], [7.787, 0.824, 0.595], [4.146, 6.217, 7.866], [5.904, 2.896, 1.038], [3.077, 10.308, 0.837]], "O": [[0.528, 0.769, 0.957], [0.194, 9.57, 6.708], [0.015, 2.787, 4.721], [4.779, 8.057, 5.907], [5.36, 0.752, 2.307], [1.412, 2.928, 7.095], [1.791, 5.307, 3.237], [9.042, 0.431, 8.633], [7.598, 0.367, 3.199], [9.448, 6.861, 0.958], [5.557, 5.635, 5.493], [5.274, 0.134, 6.316], [6.677, 1.022, 8.252], [4.139, 3.503, 7.203], [4.906, 3.658, 3.575], [8.782, 8.309, 7.94], [0.794, 5.079, 5.764], [6.385, 2.233, 5.825], [9.844, 4.426, 1.61], [6.633, 7.008, 7.52], [2.074, 1.999, 9.541], [3.197, 7.518, 10.254], [9.262, 3.6, 6.937], [2.692, 4.437, 9.142], [3.084, 0.608, 3.602], [2.447, 7.061, 4.932], [8.749, 5.677, 8.409], [5.507, 4.459, 9.302], [1.292, 8.224, 1.42], [8.545, 6.414, 5.879], [4.346, 8.849, 8.31], [3.964, 4.982, 1.539], [3.648, 8.201, 2.435], [0.198, 3.939, 9.175], [0.011, 7.103, 4.202], [1.966, 7.781, 7.857], [8.142, 8.427, 4.254], [7.662, 2.704, 2.818], [3.343, 2.418, 1.806], [7.398, 5.189, 0.655], [10.003, 10.284, 3.924]], "Si": [[0.272, 3.565, 6.066], [3.756, 0.855, 2.122], [4.188, 4.586, 8.38], [4.24, 9.362, 6.758], [1.573, 9.396, 7.641], [8.442, 10.029, 4.322], [3.391, 7.544, 8.628], [6.826, 1.481, 1.916], [1.759, 0.575, 10.284], [4.565, 3.523, 1.927], [9.08, 4.079, 8.51], [6.701, 0.887, 6.634], [7.82, 1.365, 9.401], [5.288, 6.687, 6.675], [1.625, 3.272, 8.693], [2.851, 8.616, 1.096], [8.654, 5.59, 1.634], [9.102, 9.826, 7.311], [1.247, 6.062, 4.557], [6.663, 3.92, 10.325], [8.215, 6.851, 7.422], [8.763, 6.95, 4.313]]}}, "run_times": ["a learned potential's quench at 7 K/ps in LAMMPS, 4 melts to a run, 4 runs (398 to 400 atoms): 3,943 to 4,114 s each on 4 vCPUs (AMD EPYC).", "a learned potential's quench of 6 small cells in LAMMPS (79 atoms): 288 s on 4 vCPUs (AMD EPYC).", "r²SCAN relaxation, 6 runs (79 atoms): 41 to 116 s each on 16 vCPUs (AMD EPYC).", "r²SCAN single point, 6 runs (79 atoms): 7 to 13 s each on 16 vCPUs (AMD EPYC, Intel Xeon).", "HSE06 single point, 6 runs (79 atoms): 14 to 27 s each on 16 vCPUs (AMD EPYC, Intel Xeon)."]}